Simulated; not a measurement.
{"material": "P-3m1 ZrTe₂(0001) on C2/m MnPS₃(001)", "family": "metals on semiconductors and insulators", "design": {"substrate": "MnPS3", "film": "ZrTe2", "fit": 1}, "method": "One abrupt interface between two stoichiometric slabs in vacuum, at 0 K, with the film strained to the substrate. Indices are on the axes of each space group's standard setting. Each crystal was relaxed beforehand in r²SCAN+rVV10 in VASP. The learned potential PET-MAD ranked its faces and endings, and with D3 chose the arrangement, and but for magnetic metals and some other magnets set the film's thinning and inner displacements and each slab's far face, which DFT holds as they are. r²SCAN+rVV10 in our DFT code (PAW, 480 eV, dipole correction) relaxed up to 6 Å on each side of the interface, and the same atoms of each slab alone, for up to three pairs of endings. The values are those of the pair with the highest work of separation less the cost of its two cuts, which is the potential's less what the bare slabs gain in DFT. Band edges are those of the unstrained bulk crystals in HSE06, plus any spin–orbit shift from r²SCAN in VASP, lined up by the atoms' potentials in each slab's middle, and followed to the interface along any field there.", "check_against_measurements": {"summary": "The barriers were compared with published measurements on 249 pairs, whatever face was measured and with a pair's two barriers related by its measured gap, and were 0.45 eV off for electrons and 0.53 for holes (root mean square), with the largest misses on wide gaps. Their differences between two substrates under one metal beat predicting none, though for electrons only narrowly without the gaps of over 5 eV, but those between two metals on one substrate didn't: they were 0.44 eV off against 0.38, though 70% of those measured at 0.2 eV or more had the right sign. The works were compared with those of 62 pairs, mostly from liquid drops on ceramics or glass and then raised by 28% (the median by which the solid metals' calculated surface energies exceed their liquids' measured surface tensions), and were 0.76 J/m² too high on average, most of all on nitrides, SiC and diamond, and their differences were worse than predicting none (1.04 against 0.54 J/m²). The dipole is unchecked. Where two metals' barriers were calculated to differ by 0.65 eV or more, the measured difference was typically a third of that, so a ranking of metals is the calculation's, and may not hold in real contacts. The 25 electron barriers that were calculated at 0.6 eV or less, with 1.5 eV or more for holes, were 0.5 eV too low on average. About a fifth of the library was added after this comparison: most of its magnets, ordered alloys and semimetals, every crystal of over 24 atoms, and those with Pr, Nd or a noble gas. Eleven electron barriers with those metals, seven of them Cr's, were then 0.77 eV off, or 0.43 without Cr on BN, which was 2.2 eV too low. Three more were stopped unfinished.", "properties": {"electron barrier": {"bar": "missed, with an error in a change of substrate of 0.63 eV, against a bar of 0.40 and 1.31 for predicting no change", "least_change_taken_as_resolved": "0.65 eV"}, "hole barrier": {"bar": "missed, with an error in a change of substrate of 0.80 eV, against a bar of 0.40 and 1.71 for predicting no change", "least_change_taken_as_resolved": "0.8 eV"}}, "failed": {"a barrier's change between two metals on one substrate": "an error of 0.44 eV, against a bar of 0.40 and 0.38 for predicting no change", "work of separation": "an error in a change of 1.04 J/m², against a bar of 0.45 and 0.54 for predicting no change"}}, "known_limit": "Against measurements of liquid metals on crystals with a gap, this method's works of separation did worse than predicting no change. They are those of ideal, clean faces, and can be many times the measured ones, above all on diamond, SiC and nitrides.", "warnings": ["HSE06 can miss a magnet's gap by over 1 eV. It makes those of iron(III)'s and chromium(III)'s oxides too wide, and those of manganese(II)'s compounds too narrow.", "Nothing tests how far the two crystals would react in time, or whether this interface could be grown. Other faces, endings or oxygen contents can give very different values."], "caution": "Some of these results are doubtful; see the notes after them.", "substrate": {"formula": "MnPS3", "space_group": "C2/m", "lattice_lengths_A": [6.027, 10.438, 6.794], "face": "(001)", "cells_in_the_ending": 1, "outer_planes_before_relaxing": "S₃, P at 0.5 Å, Mn₂ at 1.6 Å, P at 2.7 Å", "on_the_relaxed_bare_face": "each element's outermost atom lies at a depth of 0.0 Å for S, 0.5 Å for P and 1.6 Å for Mn", "space_group_note": "The group is that without the spins. The cell was relaxed in a magnetic order of lower symmetry.", "hse06_gap_eV": 2.99, "r2scan_rvv10_gap_without_spin_orbit_coupling_eV": 1.91, "spin_orbit_coupling_included": false, "bare_ionisation_energy_eV": 6.69, "bare_electron_affinity_eV": 3.7}, "film": {"formula": "ZrTe2", "space_group": "P-3m1", "lattice_lengths_A": [3.989, 3.989, 6.779], "face": "(0001)", "cells_in_the_ending": 1, "outer_planes_before_relaxing": "Te, Zr at 1.8 Å", "on_the_relaxed_bare_face": "each element's outermost atom lies at a depth of 0.0 Å for Te and 1.8 Å for Zr", "note": "The lattice lengths are the unstrained crystal's, and the bare levels the strained film's.", "bare_work_function_eV": 4.99}, "fit": "7 cells of ZrTe₂(0001) on 3 of MnPS₃(001), with [1-540] along [010], in 94.4 Å² and 132 atoms; the film is strained by −1.1% and −1.1% in the plane and +1.0% along its normal", "values": {"electron_barrier_eV": 1.19, "hole_barrier_eV": 1.8, "work_of_separation_J_per_m2": 0.24, "shortest_distance_across_A": 3.64, "interface_dipole_eV": 0.1}, "standard_errors": {}, "definitions": {"electron_barrier_eV": "The substrate's conduction edge less the Fermi level.", "hole_barrier_eV": "The Fermi level less the substrate's valence edge.", "work_of_separation_J_per_m2": "The energy to part the interface into two relaxed slabs, with the film still strained.", "shortest_distance_across_A": "The shortest distance between an atom of the substrate and one of the film.", "interface_dipole_eV": "How far joining raises the film's levels against the substrate's, from where a common vacuum level puts them."}, "search": ["the learned potential PET-MAD, with D3's dispersion, relaxed 32 placings, and has a work of separation of 0.26 J/m² for this one", "MnPS₃ ends, before relaxing and in one cell of its face, in S₃, P at 0.5 Å, Mn₂ at 1.6 Å, P at 2.7 Å", "ZrTe₂ ends, before relaxing and in one cell of its face, in Te, Zr at 1.8 Å", "the potential has no spin, and was given Mg in place of Mn", "in the search, magnetic MnPS₃ kept its bulk's structure throughout"], "other_endings": [], "bonding": "shortest distance across 3.64 Å (Te–S, the film's atom first); contacts within 1.17 times their covalent radii and 0.7 Å of both atoms' shortest: none", "magnetism": ["bulk MnPS₃ is antiferromagnetic, with 4.4 µB on Mn, which came lowest from 10 collinear starts in VASP's r²SCAN before it was relaxed, though another nearly ties with it; longer and non-collinear orders weren't tried, and the real crystal's may differ", "in our DFT code's spheres, which differ from VASP's, its magnetic atoms nearest the interface have 4.3 µB on Mn, against 4.3 µB on Mn at the bare face; inside the slab they have 4.3 µB on Mn", "MnPS₃'s cells are counted as magnetic ones, and its slab's moments needn't cancel", "with spins started as in the bulk, the joined cell has 0.0 µB, and its parts 0.0"], "moments_of_the_structures_atoms_bohr_magnetons": [-0.0, -0.0, -0.0, 0.0, 4.33, -4.33, -0.0, 0.0, 0.0, -0.0, -0.0, 0.0, 0.0, -0.0, 4.33, -4.33, 0.0, -0.0, 0.0, -0.0, -0.0, -0.0, -0.0, 0.0, 4.32, -4.34, 0.0, -0.0, 0.0, 0.0, 0.0, -0.0, 0.0, -0.0, 4.33, -4.33, 0.0, -0.0, 0.0, -0.0, -0.0, 0.0, -0.0, -0.0, 4.33, -4.33, -0.0, -0.0, 0.0, -0.0, 0.0, -0.0, 0.0, 0.0, 4.32, -4.33, 0.0, -0.0, -0.0, -0.0, 0.0, -0.0, 0.0, 0.0, 4.33, -4.33, -0.0, 0.0, 0.0, -0.0, -0.0, 0.0, -0.0, 0.0, 4.33, -4.33, -0.0, 0.0, 0.0, -0.0, -0.0, 0.0, -0.0, 0.0, 4.32, -4.32, -0.0, 0.0, -0.0, -0.0, -0.0, -0.0, 0.0, 0.0, 0.0, -0.0, 0.0, -0.0, 0.0, -0.0, -0.0, -0.0, 0.0, -0.0, 0.0, -0.0, -0.0, 0.0, -0.0, -0.0, 0.0, 0.0, 0.0, -0.0, 0.0, -0.0, 0.0, -0.0, -0.0, -0.0, 0.0, 0.0, 0.0, -0.0, 0.0, 0.0, 0.0, -0.0, 0.0, 0.0, -0.0, 0.0], "structure": {"cell_A": [[0.0, 10.438, 0.0], [-9.041, 5.219, 0.0], [0.0, 0.0, 43.2]], "symbols": "S S S P Mn Mn P S S S S S S P Mn Mn P S S S S S S P Mn Mn P S S S S S S P Mn Mn P S S S S S S P Mn Mn P S S S S S S P Mn Mn P S S S S S S P Mn Mn P S S S S S S P Mn Mn P S S S S S S P Mn Mn P S S S Te Zr Te Te Zr Te Te Zr Te Te Zr Te Te Zr Te Te Zr Te Te Zr Te Te Zr Te Te Zr Te Te Zr Te Te Zr Te Te Zr Te Te Zr Te Te Zr Te", "substrate_atoms": 90, "positions_from_the_learned_potential_A": [[-9.02, 13.96, 6.51], [-3.0, 6.92, 6.51], [-8.95, 10.44, 6.52], [-6.99, 10.44, 7.03], [-3.98, 8.69, 8.13], [-0.96, 6.96, 8.13], [-0.96, 10.44, 9.23], [-5.03, 10.44, 9.74], [-7.97, 12.13, 9.75], [-1.94, 8.74, 9.75], [-4.02, 8.74, 13.01], [-1.01, 6.92, 13.01], [-6.96, 10.44, 13.02], [-1.98, 5.22, 13.53], [-1.99, 8.69, 14.63], [-8.01, 12.18, 14.63], [-5.0, 10.44, 15.72], [-3.04, 10.44, 16.23], [-2.97, 6.92, 16.24], [-8.99, 13.96, 16.24], [-2.03, 8.74, 19.51], [-8.06, 12.13, 19.51], [-1.96, 5.22, 19.51], [-9.04, 10.44, 20.02], [0.0, 8.69, 21.12], [-3.01, 6.96, 21.12], [-3.02, 10.44, 22.22], [-1.06, 10.44, 22.73], [-0.98, 6.92, 22.74], [-3.99, 8.74, 22.74], [-6.01, 8.74, 6.51], [-9.02, 6.92, 6.51], [-5.93, 5.22, 6.52], [-3.97, 5.22, 7.03], [-0.96, 3.48, 8.13], [-6.99, 6.96, 8.13], [-6.99, 10.44, 9.23], [-2.02, 5.22, 9.74], [-4.95, 6.92, 9.75], [-7.97, 8.74, 9.75], [-1.01, 3.52, 13.01], [-7.04, 6.92, 13.01], [-3.95, 5.22, 13.02], [-8.01, 5.22, 13.53], [-8.01, 8.69, 14.63], [-5.0, 6.96, 14.63], [-1.99, 5.22, 15.72], [-0.03, 5.22, 16.23], [-8.99, 6.92, 16.24], [-5.98, 8.74, 16.24], [-8.06, 8.74, 19.51], [-5.05, 6.92, 19.51], [-7.99, 5.22, 19.51], [-6.02, 5.22, 20.02], [-6.03, 8.69, 21.12], [0.0, 1.74, 21.12], [-0.0, 5.22, 22.22], [-7.08, 10.44, 22.73], [-7.01, 6.92, 22.74], [-0.98, 3.52, 22.74], [-3.0, 3.52, 6.51], [-6.01, 12.13, 6.51], [-2.92, 10.44, 6.52], [-0.96, 10.44, 7.03], [-6.99, 13.91, 8.13], [-3.98, 12.18, 8.13], [-3.98, 5.22, 9.23], [-8.04, 5.22, 9.74], [-1.94, 1.7, 9.75], [-4.95, 3.52, 9.75], [-7.04, 13.96, 13.01], [-4.02, 12.13, 13.01], [-0.93, 10.44, 13.02], [-5.0, 10.44, 13.53], [-5.0, 3.48, 14.63], [-1.99, 1.74, 14.63], [-8.02, 5.22, 15.72], [-6.06, 5.22, 16.23], [-5.98, 12.13, 16.24], [-2.97, 3.52, 16.24], [-5.05, 3.52, 19.51], [-2.03, 1.7, 19.51], [-4.97, 10.44, 19.51], [-3.01, 10.44, 20.02], [-3.01, 3.48, 21.12], [-6.03, 12.18, 21.12], [-6.03, 5.22, 22.22], [-4.07, 5.22, 22.73], [-3.99, 12.13, 22.74], [-7.01, 13.96, 22.74], [-1.88, 10.68, 36.69], [-2.3, 2.47, 34.9], [-4.03, 11.43, 33.11], [-1.88, 10.68, 29.85], [-2.31, 2.47, 28.05], [-4.04, 11.41, 26.29], [-5.75, 9.93, 36.69], [-6.18, 12.16, 34.9], [-7.9, 10.68, 33.11], [-5.76, 9.93, 29.85], [-6.19, 12.16, 28.07], [-7.92, 10.68, 26.29], [-3.17, 6.95, 36.69], [-3.6, 9.18, 34.9], [-5.32, 7.7, 33.11], [-3.17, 6.95, 29.86], [-3.61, 9.17, 28.07], [-5.33, 7.69, 26.27], [-7.05, 6.2, 36.69], [-7.47, 8.43, 34.9], [-0.15, 1.73, 33.11], [-7.05, 6.21, 29.84], [-7.48, 8.43, 28.05], [-0.16, 1.73, 26.26], [-4.46, 3.22, 36.69], [-4.89, 5.45, 34.9], [-6.61, 3.97, 33.11], [-4.46, 3.22, 29.85], [-4.89, 5.46, 28.06], [-6.61, 3.97, 26.29], [-8.34, 12.91, 36.69], [-8.76, 15.14, 34.9], [-1.45, 8.44, 33.11], [-8.35, 12.92, 29.85], [-8.78, 15.15, 28.05], [-1.46, 8.44, 26.27], [-0.59, 3.97, 36.69], [-1.01, 6.2, 34.9], [-2.74, 4.72, 33.11], [-0.59, 3.97, 29.84], [-1.03, 6.2, 28.06], [-2.74, 4.71, 26.27]], "relaxed_positions_A": [[-9.02, 13.96, 6.51], [-3.0, 6.92, 6.51], [-8.95, 10.44, 6.52], [-6.99, 10.44, 7.03], [-3.98, 8.69, 8.13], [-0.96, 6.96, 8.13], [-0.96, 10.44, 9.23], [-5.03, 10.44, 9.74], [-7.97, 12.13, 9.75], [-1.94, 8.74, 9.75], [-4.02, 8.74, 13.01], [-1.01, 6.92, 13.01], [-6.96, 10.44, 13.02], [-1.98, 5.22, 13.53], [-1.99, 8.69, 14.63], [-8.01, 12.18, 14.63], [-5.0, 10.44, 15.72], [-3.04, 10.44, 16.23], [-2.97, 6.92, 16.24], [-8.99, 13.96, 16.24], [-2.03, 8.74, 19.5], [-8.06, 12.14, 19.5], [-1.96, 5.22, 19.51], [-9.04, 10.44, 20.02], [-0.0, 8.7, 21.12], [-3.02, 6.96, 21.13], [-3.01, 10.44, 22.22], [-1.05, 10.44, 22.74], [-0.98, 6.91, 22.75], [-3.99, 8.75, 22.75], [-6.01, 8.74, 6.51], [-9.02, 6.92, 6.51], [-5.93, 5.22, 6.52], [-3.97, 5.22, 7.03], [-0.96, 3.48, 8.13], [-6.99, 6.96, 8.13], [-6.99, 10.44, 9.23], [-2.02, 5.22, 9.74], [-4.95, 6.92, 9.75], [-7.97, 8.74, 9.75], [-1.01, 3.52, 13.01], [-7.04, 6.92, 13.01], [-3.95, 5.22, 13.02], [-8.01, 5.22, 13.53], [-8.01, 8.69, 14.63], [-5.0, 6.96, 14.63], [-1.99, 5.22, 15.72], [-0.03, 5.22, 16.23], [-8.99, 6.92, 16.24], [-5.98, 8.74, 16.24], [-8.06, 8.74, 19.5], [-5.04, 6.92, 19.5], [-7.99, 5.22, 19.51], [-6.03, 5.22, 20.02], [-6.03, 8.69, 21.12], [-0.0, 1.74, 21.12], [0.0, 5.22, 22.22], [-7.07, 10.43, 22.72], [-7.02, 6.91, 22.75], [-0.98, 3.52, 22.75], [-3.0, 3.52, 6.51], [-6.01, 12.13, 6.51], [-2.92, 10.44, 6.52], [-0.96, 10.44, 7.03], [-6.99, 13.91, 8.13], [-3.98, 12.18, 8.13], [-3.98, 5.22, 9.23], [-8.04, 5.22, 9.74], [-1.94, 1.7, 9.75], [-4.95, 3.52, 9.75], [-7.04, 13.96, 13.01], [-4.02, 12.13, 13.01], [-0.93, 10.44, 13.02], [-5.0, 10.44, 13.53], [-5.0, 3.48, 14.63], [-1.99, 1.74, 14.63], [-8.02, 5.22, 15.72], [-6.06, 5.22, 16.23], [-5.98, 12.13, 16.24], [-2.97, 3.52, 16.24], [-5.04, 3.52, 19.5], [-2.03, 1.7, 19.5], [-4.97, 10.43, 19.5], [-3.01, 10.44, 20.02], [-3.01, 3.48, 21.12], [-6.03, 12.18, 21.11], [-6.03, 5.22, 22.22], [-4.07, 5.22, 22.74], [-3.99, 12.15, 22.72], [-7.02, 13.95, 22.71], [-1.88, 10.68, 36.65], [-2.31, 2.47, 34.86], [-4.03, 11.43, 33.08], [-1.88, 10.68, 29.85], [-2.31, 2.47, 28.06], [-4.04, 11.41, 26.29], [-5.76, 9.93, 36.65], [-6.18, 12.16, 34.86], [-7.91, 10.68, 33.08], [-5.76, 9.93, 29.85], [-6.19, 12.17, 28.07], [-7.92, 10.68, 26.29], [-3.17, 6.95, 36.65], [-3.6, 9.18, 34.86], [-5.32, 7.7, 33.08], [-3.17, 6.95, 29.86], [-3.61, 9.18, 28.08], [-5.33, 7.69, 26.27], [-7.05, 6.2, 36.65], [-7.47, 8.43, 34.86], [-0.16, 1.73, 33.08], [-7.05, 6.21, 29.85], [-7.48, 8.43, 28.06], [-0.16, 1.73, 26.26], [-4.47, 3.22, 36.65], [-4.89, 5.45, 34.86], [-6.62, 3.97, 33.08], [-4.46, 3.22, 29.85], [-4.89, 5.46, 28.07], [-6.61, 3.97, 26.3], [-8.34, 12.91, 36.65], [-8.76, 15.14, 34.86], [-1.45, 8.44, 33.08], [-8.34, 12.92, 29.85], [-8.77, 15.15, 28.06], [-1.46, 8.44, 26.27], [-0.59, 3.97, 36.65], [-1.02, 6.19, 34.86], [-2.74, 4.72, 33.08], [-0.59, 3.96, 29.85], [-1.02, 6.2, 28.07], [-2.74, 4.71, 26.27]], "largest_force_eV_per_A": 0.052}, "notes_on_the_results": {"warnings": ["ZrTe₂ has few states at its Fermi level, which its faces, strain or doping can therefore move, and it's calculated without spin–orbit coupling."]}, "run_times": ["structure search with the learned potential PET-MAD and D3 (132 atoms): 118 s on 16 vCPUs (AMD EPYC).", "r²SCAN+rVV10 potentials and edges of a bulk crystal in our DFT code (10 atoms): 22 s on 16 vCPUs (AMD EPYC).", "HSE06 band edges of a bulk crystal in our DFT code (10 atoms): 52 s on 16 vCPUs (AMD EPYC).", "r²SCAN+rVV10 relaxation of a slab in our DFT code, 3 runs (42 to 132 atoms): 45 to 219 s each on 16 vCPUs (AMD EPYC).", "r²SCAN+rVV10 single point of a slab in our DFT code (132 atoms): 409 s on 60 vCPUs (AMD EPYC).", "r²SCAN+rVV10 single point of a slab in our DFT code, 2 runs (42 to 90 atoms): 46 to 107 s each on 16 vCPUs (AMD EPYC)."]}